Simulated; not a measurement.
{"formula": "Rb5CuP2", "space_group": "P6_3/mmc", "property": "Bader charges", "method": {"name": "r²SCAN+rVV10, with Bader's analysis of the density", "program": "our DFT code", "known_error": "In our tests on over 100 crystals, our DFT code's and VASP's mean charges of an element differed by 0.01 e in the median, and by about 0.3 e at most, in perchlorates, where our DFT code's match a calculation with all the electrons."}, "notes": ["A Bader charge is not an oxidation state: in a salt it's usually smaller, and in an alloy it also counts how the atoms share the space.", "Our own script averages the atoms' charges, and gives any maximum of the density on a bond between two like atoms of a non-metal or metalloid to those atoms."], "caution": "The crystal's structure or ground state is in some doubt; see the notes after the results.", "values": {"mean_charges_e": {"Rb": 0.7, "Cu": -0.22, "P": -1.63}, "mean_basin_volumes_Å3": {"Rb": 31.4, "Cu": 24.7, "P": 46.2}}, "structure": {"cell": {"a": 5.849, "c": 18.6}, "sites": [["Rb", "2c", "1/3", "2/3", 0.25], ["Rb", "4e", 0, 0, 0.1482], ["Rb", "4f", "1/3", "2/3", 0.0497], ["Cu", "2d", "1/3", "2/3", 0.75], ["P", "4f", "1/3", "2/3", 0.631]], "relaxed_in": "r²SCAN+rVV10", "starting_structure": "a guess, made by putting other elements into another crystal's structure, and relaxing or resizing it with learned potentials"}, "ground_state": {"method": "r²SCAN+rVV10", "program": "our DFT code", "energy_above_hull_meV_per_atom": 0, "magnetic_order": "none"}, "notes_on_the_results": {"notes": ["The remaining notes are on the crystal's structure and ground state.", "In r²SCAN+rVV10, a gap as narrow as this crystal's is often half the real one, or less."]}, "run_times": {"this_property": ["Our DFT code, r²SCAN+rVV10 single point with Bader charges (16 atoms, 98 k-points): 29 s on 4 vCPUs (Intel Xeon)."]}}